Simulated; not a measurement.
{"formula": "YNb3S6", "space_group": "P6_3/mcm", "property": "Seebeck coefficient against doping and temperature", "of": {"carriers": "electrons"}, "method": {"name": "Boltzmann equation at a constant relaxation time, on r²SCAN's bands with spin–orbit coupling", "program": "The DFT code and BoltzTraP2 26.3.1", "known_error": "In our tests on 18 doped crystals with gaps under 1 eV in r²SCAN, it missed 76 measured coefficients by 24 μV/K in the median, and nine in ten by under 100. Our checks add no k-points between the lines that a note describes, so a value can occasionally be off by several times what they show, above all where many bands cross near an edge, as in a supercell."}, "notes": ["Each mass is that of one parabolic band with as many electrons and the same conductivity or Seebeck coefficient. Those are of the electrons alone, and count the undoped crystal's own among them.", "The values without an axis are for grains of all orientations side by side.", "While one sign of carrier conducts, the coefficient depends on how the relaxation time changes with energy, and not on its length. The second set of values has scattering in proportion to the density of states, which in doped crystals missed measurements by more, nearly always falling short, and sometimes had the wrong sign.", "The highest power factor is sought among the dopings of 10¹⁷ to 10²¹ per cm³ that give the coefficient the carriers' own sign, and leave the Fermi level within 0.5 eV of the gap.", "Doping only moves the Fermi level in the static crystal's bands, which is crude at 10²¹ per cm³. Phonon drag and polarons are left out, and whether the crystal can be so doped or so heated isn't calculated."], "caution": "Some of these results are doubtful; see the notes after them.", "values": {"net_doping_per_cm3": [1e+18, 1e+19, 1e+20, 1e+21], "seebeck_coefficient_microvolt_per_K": {"300 K": [-501, -306, -131, -37], "600 K": [-476, -396, -208, -67], "900 K": [-86, -344, -258, -96]}, "seebeck_coefficient_with_scattering_by_density_of_states_microvolt_per_K": {"300 K": [-452, -257, -90, -10], "600 K": [-276, -338, -154, -17], "900 K": [115, -185, -195, -33]}, "seebeck_coefficient_by_axis_microvolt_per_K": {"a": {"300 K": [-500, -305, -129, -31], "600 K": [-465, -392, -204, -56], "900 K": [-28, -318, -249, -81]}, "c": {"300 K": [-502, -307, -133, null], "600 K": [-491, -401, -214, null], "900 K": [-173, -378, -268, -111]}}, "conductivity_over_relaxation_time_1e18_per_ohm_m_s": {"300 K": [0.053, 0.53, 5.1, 39], "600 K": [0.059, 0.49, 4.7, 37], "900 K": [0.32, 0.53, 4.2, 32]}, "conductivity_over_relaxation_time_by_axis_1e18_per_ohm_m_s": {"a": {"300 K": [0.046, 0.46, 4.4, 32], "600 K": [0.05, 0.42, 4.0, 29], "900 K": [0.29, 0.45, 3.5, 24]}, "c": {"300 K": [0.068, 0.67, 6.5, null], "600 K": [0.075, 0.63, 6.2, null], "900 K": [0.39, 0.7, 5.7, 47]}}, "undoped_seebeck_coefficient_microvolt_per_K": {"300 K": -38, "600 K": -36, "900 K": -29}, "undoped_seebeck_coefficient_with_scattering_by_density_of_states_microvolt_per_K": {"300 K": 477, "600 K": 246, "900 K": 152}, "undoped_seebeck_coefficient_by_axis_microvolt_per_K": {"a": {"300 K": -37, "600 K": -8, "900 K": 30}, "c": {"300 K": null, "600 K": -77, "900 K": -121}}, "undoped_conductivity_over_relaxation_time_1e18_per_ohm_m_s": {"300 K": 7.9e-05, "600 K": 0.033, "900 K": 0.32}, "undoped_conductivity_over_relaxation_time_by_axis_1e18_per_ohm_m_s": {"a": {"300 K": 6.9e-05, "600 K": 0.029, "900 K": 0.29}, "c": {"300 K": 0.0001, "600 K": 0.041, "900 K": 0.38}}, "undoped_carriers_of_each_sign_per_cm3": {"300 K": 740000000000000.0, "600 K": 3.3e+17, "900 K": 3.7e+18}, "fermi_level_above_the_conduction_band_bottom_eV": {"300 K": [-0.09, -0.02, 0.06, 0.29], "600 K": [-0.22, -0.11, 0.03, 0.27], "900 K": [-0.29, -0.21, -0.03, 0.24]}, "conductivity_mass_in_electron_masses": {"300 K": [0.53, 0.53, 0.55, 0.72], "600 K": [0.58, 0.58, 0.6, 0.77], "900 K": [0.65, 0.65, 0.67, 0.88]}, "seebeck_mass_in_electron_masses": {"300 K": [1.1, 1.1, 1.1, 1.2], "600 K": [1.1, 1.1, 1.1, 1.1], "900 K": [1.1, 1.1, 1.1, 1.1]}, "highest_power_factor_over_relaxation_time_1e10_W_per_m_K2_s": {"300 K": 8.7, "600 K": 23, "900 K": 36}, "doping_at_that_power_factor_per_cm3": {"300 K": 9e+19, "600 K": 3e+20, "900 K": 4e+20}, "seebeck_coefficient_at_that_power_factor_microvolt_per_K": {"300 K": -136, "600 K": -142, "900 K": -157}, "gap_of_these_bands_eV": 0.52}, "structure": {"cell": {"a": 5.821, "c": 13.78}, "sites": [["Y", "2b", 0, 0, 0], ["Nb", "2a", 0, 0, 0.25], ["Nb", "4c", "1/3", "2/3", 0.25], ["S", "12k", 0.3374, 0, 0.136]], "relaxed_in": "r²SCAN", "starting_structure": "a guess, made by putting other elements into another crystal's structure, and relaxing or resizing it with learned potentials"}, "ground_state": {"method": "r²SCAN", "program": "dft", "energy_above_hull_meV_per_atom": 0, "magnetic_order": "none"}, "notes_on_the_results": {"notes": ["The undoped crystal's own electrons and holes change the coefficient by 10 μV/K or more up to 10¹⁸ per cm³ at 600 K and up to 10¹⁹ at 900 K, and the second set's often at heavier doping and lower temperature too. Those values hang on the gap, and on giving electrons and holes the same relaxation time. r²SCAN usually makes a gap too narrow. HSE06 gives these bands a gap of 0.85 eV.", "The bands have a gap of 0.52 eV, against a gap of 0.52 eV without spin–orbit coupling.", "The sums count the calculated bands' states within 1.2 eV of the band edges, with BoltzTraP2's limit on the Fermi function's argument (fd._FD_XMAX) set to 60. For the second set, our script finds the mean squared velocity at each energy in bins of 0.005 meV, on up to eight randomly shifted k-meshes.", "BoltzTraP2 interpolated the bands from 182 k-points that symmetry leaves distinct, and misses further points near the edges by about 2 meV. The crystal's lattice planes lie up to 13.8 Å apart, so each k-point near a band edge was put on a line of 12 across the zone, at right angles to those planes. As a check, the sums were repeated with lines of half as many, and with a Fourier series that is smoother from one line to the next, each time with other random shifts. That changes the given tables of Seebeck coefficients and conductivities by 5% or less, with a coefficient's size taken as at least 86 μV/K and at most 500. Any that it changes by over 5%, or doesn't give, is null, as is an axis's coefficient wherever its conductivity is. So is any mass or power factor that rests on one, or itself changes by over 10%, or whose best doping isn't settled.", "The undoped values hang on the gap, and the coefficient above all on the assumption that electrons and holes have the same relaxation time. At 300, 600 and 900 K the two sets disagree even in its sign, so the bands alone don't settle it. At 300 K they hold only for a perfect crystal, since a real one's defects can outnumber so few carriers.", "The remaining notes are on the crystal's structure and ground state.", "At its size, the gap in r²SCAN is typically 20 to 40% too narrow, by our tests, and can be under half the real one."]}, "run_times": {"this_property": ["r²SCAN+SOC single point with band energies, 3 runs (20 atoms, 75 k-points): from 20 s (bands at 11 k-points) to 84 s (bands at 79 k-points) on 16 vCPUs (Intel Xeon), summing to 2.2 min.", "r²SCAN+SOC single point with band energies (20 atoms, 75 k-points, bands at 122 k-points): 2.5 min on 16 vCPUs (Intel Xeon).", "BoltzTraP2, band interpolation and Boltzmann transport, 3 runs (20 atoms, 18 bands): from 7 s to 11 s (both of those: 182 irreducible k-points) on 4 vCPUs (AMD EPYC), summing to 27 s.", "Together these used 76 vCPU-minutes."]}}